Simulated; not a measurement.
{"property": "energy of slip along a plane", "host": "Au", "host_structure": "fcc", "slip": "slip by 1/2[1 -1 0] on (1 1 0)", "series": ["The slip by 1/2[1 -1 0] on (1 1 0) in fcc crystals", "Slip in fcc Au"], "definition": "It's the generalised stacking-fault energy: the excess over the perfect crystal, for each unit of area, as the crystal above a plane slips on that below. Its highest value is the unstable fault energy, and isn't a dislocation's Peierls barrier. On the straight path the atoms and the cell relax only along the normal. Its second half mirrors its first. No atom relaxes along the vector, and the plane keeps its smallest cell, so a lower route may exist.", "method": "r²SCAN, with plane waves and PAW, in a leaning periodic cell of 15 atoms with no vacuum, and one slip plane in its 22 Å. The learned potential PET-MAD mapped 121 shifts, up to 1.0 Å to either side of the straight path. It found no route over 4% lower, and r²SCAN's top fell by under 2% when it was shaken and freed sideways. The plane waves faded out smoothly about a cutoff of 420 eV, with Gaussian smearing of 0.2 eV, and energies are taken to zero width. It was relaxed on 16×11×2 (generalised) k-points, and its energy is on 29×21×4 (generalised). The DFT code's search for lower electronic states ran on each final structure, and included magnetic ones. PBEsol, RPBE and LDA repeated the highest points as single points on r²SCAN's structures, at 330, 330 and 330 eV. The structures were scaled by 0.990 for PBEsol, 1.018 for RPBE and 0.981 for LDA, which brings the pure host to that functional's own volume. There is no spin–orbit coupling, and no vibration or temperature. Neighbours are listed out to 3.56 Å, or to 1.22 times the nearest one's distance if that is more.", "known_errors": "The energy of slip hasn't been checked against measurements. Cells half as long again moved six curves' tops by 0.3% on average. A search on a wider grid, with about four times the points, found no lower unbroken path for any of 20 curves drawn at random.", "geometry_r2SCAN": {"vector_in_the_printed_cells_ang": [2.916, 0.0, 0.0], "its_length_ang": 2.916, "gap_between_the_atomic_planes_ang": 1.458}, "straight_path": {"highest_energy_mJ_per_m2": {"r2SCAN": 288, "PBEsol": 392, "RPBE": 255, "LDA": 403}, "agreement": "The methods agree on the sign. They span 148, or 44% of their mean size.", "its_share_of_the_vector": 0.5, "steepest_slope_r2SCAN_GPa": 3.33, "curve_r2SCAN": {"share_of_the_vector": [0.1, 0.2, 0.3, 0.4, 0.5], "energy_mJ_per_m2": [44.7, 137, 221, 272, 288], "restoring_stress_GPa": [2.76, 3.3, 2.4, 1.16, 0.0], "expansion_along_the_normal_ang": [0.01, 0.06, 0.13, 0.18, 0.2], "shortest_distance_across_the_plane_ang": ["Au–Au 2.81", "Au–Au 2.75", "Au–Au 2.74", "Au–Au 2.73", "Au–Au 2.73"]}, "at_the_highest_point_r2SCAN": {"on_the_coarser_mesh_mJ_per_m2": 290, "nearest_inequivalent_atoms": [{"element": "Au", "height_ang": -5.21, "neighbours_ang": "4 Au at 2.907, 7 Au at 2.918, 1 Au at 2.957", "bader_charge_e": 0.0}, {"element": "Au", "height_ang": -3.77, "neighbours_ang": "1 Au at 2.873, 1 Au at 2.902, 4 Au at 2.907, 2 Au at 2.916, 4 Au at 2.947", "bader_charge_e": 0.0}, {"element": "Au", "height_ang": -2.25, "neighbours_ang": "4 Au at 2.866, 2 Au at 2.916, 4 Au at 2.947, 1 Au at 2.957, 2 Au at 3.469", "bader_charge_e": 0.01}, {"element": "Au", "height_ang": -0.9, "neighbours_ang": "2 Au at 2.733, 4 Au at 2.866, 1 Au at 2.873, 2 Au at 2.916, 2 Au at 3.469", "bader_charge_e": -0.02}], "cell_ang": [[2.916, 0.0, 0.0], [0.0, 4.125, 0.0], [0.0, -2.062, 22.078]], "atoms_ang": ["Au 1.458 2.062 0.619", "Au 0.000 0.000 2.074", "Au 1.458 2.062 3.530", "Au 0.000 0.000 4.993", "Au 1.458 2.062 6.432", "Au 0.000 0.000 7.950", "Au 1.458 2.062 9.304", "Au 1.458 0.000 11.097", "Au 0.000 2.062 12.452", "Au 1.458 0.000 13.970", "Au 0.000 2.062 15.409", "Au 1.458 0.000 16.872", "Au 0.000 2.062 18.327", "Au 1.458 0.000 19.783", "Au 0.000 2.062 21.240"]}}, "perfect_crystal_r2SCAN": {"space_group": "Fm-3m (225)", "unstrained_cell_to_which_the_indices_refer": {"a_ang": 4.124, "b_ang": 4.124, "c_ang": 4.124, "alpha": 90.0, "beta": 90.0, "gamma": 90.0}, "bulk_modulus_at_fixed_shape_and_sites_GPa": 154, "atoms": [{"element": "Au", "neighbours_ang": "12 Au at 2.916", "bader_charge_e": 0.0}]}, "run_times": ["r²SCAN relaxation of the perfect crystal, in the DFT code (1 atoms): 12 s on 8 vCPUs (AMD EPYC).", "a search of paths of slip on the learned potential PET-MAD (9 atoms): 19 s on 16 vCPUs (AMD EPYC).", "r²SCAN single points of the perfect crystal, in the DFT code (15 atoms): 592 s on 8 vCPUs (AMD EPYC).", "r²SCAN relaxations and single points along a slip, in the DFT code, 2 runs (15 atoms): 774 to 1,009 s each on 16 vCPUs (AMD EPYC, Intel Xeon).", "PBEsol search for the perfect crystal's volume, in the DFT code (1 atoms): 5 s on 8 vCPUs (AMD EPYC).", "PBEsol single points on r²SCAN's structures, in the DFT code (15 atoms): 194 s on 16 vCPUs (AMD EPYC).", "RPBE search for the perfect crystal's volume, in the DFT code (1 atoms): 5 s on 8 vCPUs (AMD EPYC).", "RPBE single points on r²SCAN's structures, in the DFT code (15 atoms): 214 s on 16 vCPUs (AMD EPYC).", "LDA search for the perfect crystal's volume, in the DFT code (1 atoms): 4 s on 8 vCPUs (AMD EPYC).", "LDA single points on r²SCAN's structures, in the DFT code (15 atoms): 219 s on 16 vCPUs (Intel Xeon)."]}